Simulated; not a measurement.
{"formula": "HfZrB3", "space_group": "Cmcm", "property": "plasma frequency and Fermi velocity", "method": {"name": "r²SCAN", "program": "The DFT code and BoltzTraP2 26.3.1", "known_error": "In our tests on 28 metals, its plasma frequencies missed the measured ones by 13% in the median and were mostly too high, most of all in the magnets Fe and FeSn, at 1.7 and 2.6 times the measured."}, "notes": ["BoltzTraP2 interpolated the bands from 836 irreducible k-points. The sums over the Fermi surface are at 300 K, without spin–orbit coupling. The plasma frequency is Drude's, unscreened. All electrons are taken to have one mean free path λ, which isn't calculated. Correlations that make electrons heavier are left out."], "structure": {"cell": {"a": 3.522, "b": 20.188, "c": 3.187}, "sites": [["Hf", "4c", 0, 0.2027, 0.25], ["Zr", "4c", 0, 0.9318, 0.25], ["B", "4c", 0, 0.3388, 0.25], ["B", "4c", 0, 0.5227, 0.25], ["B", "4c", 0, 0.6142, 0.25]], "relaxed_in": "r²SCAN", "starting_structure": "a guess, made by putting other elements into another crystal's structure, and relaxing or resizing it with learned potentials"}, "values": {"plasma_frequency_eV": 4.1, "rms_fermi_velocity_1e5_m_per_s": 5.83, "resistivity_times_mean_free_path_1e-16_ohm_m2": 17.5, "lowest_plasma_frequency_eV": 3.62, "highest_plasma_frequency_eV": 4.82, "resistivity_times_mean_free_path_along_best_axis_1e-16_ohm_m2": 12.2, "resistivity_times_mean_free_path_along_worst_axis_1e-16_ohm_m2": 24.1}, "ground_state": {"method": "r²SCAN", "program": "dft", "energy_above_hull_meV_per_atom": 16, "magnetic_order": "none"}, "notes_on_the_results": {"notes": ["The plasma frequency is 4.82 eV along c, 3.76 along b and 3.62 along a, with a root mean square of 4.10. On their own k-mesh, these sums have 0.21 states per eV and atom at the Fermi level.", "The resistivity times λ is 12.2 × 10⁻¹⁶ Ω m² along c, 20.9 along b and 24.1 along a, with a harmonic mean of 17.5."]}, "run_times": {"this_property": ["r²SCAN single point with band energies, 5 runs (10 atoms, 384 k-points): from 7 s (bands at 135 k-points) to 16 s (bands at 836 k-points) on 16 vCPUs (AMD EPYC), summing to 55 s.", "BoltzTraP2, band interpolation and Boltzmann transport, 3 runs (10 atoms): from 5 s (3 bands, 135 irreducible k-points) to 7 s (4 bands, 318 irreducible k-points) on 4 vCPUs (AMD EPYC), summing to 18 s.", "Together these used 16 vCPU-minutes."]}}